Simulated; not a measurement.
{"material": "Fddd Ag₂SeO₄(011) on P4/nmm LaOF(100)", "family": "junctions of semiconductors and insulators", "design": {"substrate": "LaOF", "film": "Ag2SeO4", "fit": 1}, "method": "One abrupt interface between two stoichiometric slabs in vacuum, at 0 K, with the film strained to the substrate. Indices are on the axes of each space group's standard setting. Each crystal was relaxed beforehand in r²SCAN+rVV10 in VASP. The learned potential PET-MAD ranked its faces and endings, and with D3 chose the arrangement, and but for magnetic metals and some other magnets set the film's thinning and inner displacements and each slab's far face, which DFT holds as they are. r²SCAN+rVV10 in our DFT code (PAW, 480 eV, dipole correction) relaxed up to 6 Å on each side of the interface, and the same atoms of each slab alone, for up to three pairs of endings. The values are those of the pair with the highest work of separation less the cost of its two cuts, which is the potential's less what the bare slabs gain in DFT. Band edges are those of the unstrained bulk crystals in HSE06, plus any spin–orbit shift from r²SCAN in VASP, lined up by the atoms' potentials in each slab's middle, and followed to the interface along any field there.", "check_against_measurements": {"summary": "The valence offsets were compared with published measurements on 103 pairs, whatever face was measured, and the conduction offsets on 40, many of them derived from measured gaps. They were 0.91 and 0.93 eV off (root mean square). Half of the valence offsets were within 0.38 eV, but 19 missed by over 1 eV, and the worst by 3.9 eV. Sorted afterwards, those with a face that is said to be made neutral by a partly filled plane, or with a warning of a field, did no better than predicting no change, and those with a gap of over 6 eV were about 1.2 eV off. The work and the dipole are unchecked. About a fifth of the library was added after this comparison: most of its magnets, ordered alloys and semimetals, every crystal of over 24 atoms, and those with Pr, Nd or a noble gas.", "properties": {"valence offset": {"bar": "missed, with a mean error in a change of 0.92 eV, against a bar of 0.35 and 1.76 for predicting no change", "least_change_taken_as_resolved": "0.95 eV"}, "conduction offset": {"bar": "missed, with a mean error in a change of 0.70 eV, against a bar of 0.35 and 1.42 for predicting no change", "least_change_taken_as_resolved": "0.95 eV"}}}, "known_limit": "Our DFT code often warns that a k-mesh, which is shifted off Γ, lacks the crystal's symmetry. For 107 bulk crystals with that warning, the HSE06 gaps were within 0.1 eV of VASP's. Its effect on the slabs is untested.", "warnings": ["Nothing tests how far the two crystals would react in time, or whether this interface could be grown. Other faces, endings or oxygen contents can give very different values."], "caution": "Some of these results are doubtful; see the notes after them.", "substrate": {"formula": "LaOF", "space_group": "P4/nmm", "lattice_lengths_A": [4.059, 4.059, 5.797], "face": "(100)", "cells_in_the_ending": 1, "outer_planes_before_relaxing": "LaOF, LaOF at 2.0 Å", "on_the_relaxed_bare_face": "each element's outermost atom lies at a depth of 0.0 Å for O, 0.1 Å for F and 0.1 Å for La", "hse06_gap_eV": 6.39, "r2scan_rvv10_gap_without_spin_orbit_coupling_eV": 5.02, "spin_orbit_coupling_included": true, "bare_ionisation_energy_eV": 5.82, "bare_electron_affinity_eV": -0.57}, "film": {"formula": "Ag2SeO4", "space_group": "Fddd", "lattice_lengths_A": [5.957, 10.39, 12.924], "face": "(011)", "cells_in_the_ending": 1, "outer_planes_before_relaxing": "Ag₂O₂, Se₂O₂ at 1.4 Å, O₂ at 1.7 Å, Ag₂O₂ at 2.9 Å", "on_the_relaxed_bare_face": "each element's outermost atom lies at a depth of 0.0 Å for O, 0.5 Å for Ag and 1.3 Å for Se", "note": "The lattice lengths are the unstrained crystal's, and the bare levels the strained film's.", "hse06_gap_eV": 2.03, "r2scan_rvv10_gap_without_spin_orbit_coupling_eV": 0.72, "spin_orbit_coupling_included": true, "bare_ionisation_energy_eV": 7.02, "bare_electron_affinity_eV": 4.99}, "fit": "1 cell of Ag₂SeO₄(011) on 2 of LaOF(100), with [100] along [001], in 47.1 Å² and 138 atoms; the film is strained by −2.1% and −2.7% in the plane and +4.1% along its normal", "values": {"valence_offset_eV": 1.11, "conduction_offset_eV": -3.24, "work_of_separation_J_per_m2": 1.2, "shortest_distance_across_A": 2.11, "interface_dipole_eV": 2.31, "alignment": "straddling (type I), with the lower conduction edge in Ag₂SeO₄ and the higher valence edge in Ag₂SeO₄"}, "standard_errors": {}, "definitions": {"valence_offset_eV": "The film's valence edge less the substrate's.", "conduction_offset_eV": "The film's conduction edge less the substrate's.", "work_of_separation_J_per_m2": "The energy to part the interface into two relaxed slabs, with the film still strained.", "shortest_distance_across_A": "The shortest distance between an atom of the substrate and one of the film.", "interface_dipole_eV": "How far joining raises the film's levels against the substrate's, from where a common vacuum level puts them."}, "search": ["the learned potential PET-MAD, with D3's dispersion, relaxed 32 placings, and has a work of separation of 1.24 J/m² for this one", "LaOF ends, before relaxing and in one cell of its face, in LaOF, LaOF at 2.0 Å", "Ag₂SeO₄ ends, before relaxing and in one cell of its face, in Ag₂O₂, Se₂O₂ at 1.4 Å, O₂ at 1.7 Å, Ag₂O₂ at 2.9 Å"], "other_endings": [], "bonding": "shortest distance across 2.11 Å (Ag–O, the film's atom first); contacts within 1.17 times their covalent radii and 0.7 Å of both atoms' shortest: Ag–O 4.3 per nm² at 2.11–2.12 Å, O–La 4.3 per nm² at 2.47–2.48 Å", "structure": {"cell_A": [[0.0, 5.797, 0.0], [-8.117, 0.0, 0.0], [0.0, 0.0, 56.0]], "symbols": "La O F La O F La O F La O F La O F La O F La O F La O F La O F La O F La O F La O F La O F La O F La O F La O F La O F La O F Ag Ag O O O O Se Se O O O O Ag Ag Ag Ag O O O O Se Se O O O O Ag Ag Ag Ag O O O O Se Se O O O O Ag Ag Ag Ag O O O O Se Se O O O O Ag Ag Ag Ag O O O O Se Se O O O O Ag Ag Ag Ag O O O O Se Se O O O O Ag Ag", "substrate_atoms": 54, "positions_from_the_learned_potential_A": [[-2.03, 1.3, 6.85], [-4.05, 0.12, 6.76], [-4.05, 2.89, 6.83], [-4.06, 4.57, 8.69], [-2.03, 0.05, 8.76], [-2.03, 2.91, 8.78], [-2.03, 1.25, 10.85], [-4.06, 5.79, 10.81], [-4.06, 2.9, 10.81], [-4.06, 4.54, 12.85], [-2.03, 0.0, 12.85], [-2.03, 2.9, 12.85], [-2.03, 1.25, 14.88], [-4.06, 0.0, 14.88], [-4.06, 2.9, 14.88], [-4.06, 4.54, 16.91], [-2.03, 0.0, 16.91], [-2.03, 2.9, 16.91], [-2.03, 1.25, 18.94], [-4.06, 5.79, 18.94], [-4.06, 2.89, 18.94], [-4.06, 4.55, 21.02], [-2.03, 0.02, 20.98], [-2.03, 2.91, 20.93], [-2.03, 1.32, 22.94], [-4.06, 0.02, 23.05], [-4.05, 2.79, 22.79], [-6.09, 1.3, 6.85], [-8.11, 0.12, 6.76], [-8.11, 2.89, 6.83], [-0.0, 4.57, 8.69], [-6.09, 0.05, 8.76], [-6.09, 2.91, 8.78], [-6.09, 1.25, 10.85], [-0.0, 5.79, 10.81], [-8.12, 2.9, 10.81], [0.0, 4.54, 12.85], [-6.09, 0.0, 12.85], [-6.09, 2.9, 12.85], [-6.09, 1.25, 14.88], [0.0, 0.0, 14.88], [0.0, 2.9, 14.88], [0.0, 4.54, 16.91], [-6.09, 0.0, 16.91], [-6.09, 2.9, 16.91], [-6.09, 1.25, 18.95], [-0.0, 5.79, 18.94], [-8.11, 2.89, 18.93], [-8.11, 4.55, 21.02], [-6.09, 0.02, 20.99], [-6.09, 2.9, 20.95], [-6.09, 1.32, 22.98], [-0.0, 0.01, 23.05], [-0.0, 2.78, 22.79], [-1.5, 2.58, 48.75], [-5.58, 1.25, 48.74], [-2.28, 4.52, 49.24], [-6.36, 5.1, 49.21], [-4.84, 3.18, 48.06], [-0.77, 0.65, 48.07], [-2.12, 5.48, 47.92], [-6.18, 4.15, 47.89], [-3.44, 0.66, 47.76], [-7.5, 3.17, 47.7], [-6.02, 5.03, 46.48], [-1.98, 4.6, 46.5], [-7.39, 1.23, 46.24], [-3.33, 2.6, 46.27], [-4.05, 5.51, 45.26], [-0.04, 4.19, 45.24], [-5.43, 1.7, 44.99], [-1.41, 2.17, 44.98], [-8.02, 0.34, 43.77], [-4.0, 3.61, 43.79], [-5.34, 2.64, 43.63], [-1.29, 1.23, 43.61], [-6.72, 3.54, 43.47], [-2.63, 0.27, 43.46], [-1.17, 2.15, 42.22], [-5.23, 1.75, 42.23], [-2.49, 4.14, 42.03], [-6.53, 5.5, 42.04], [-7.32, 2.64, 41.0], [-3.29, 1.28, 40.98], [-0.53, 4.63, 40.8], [-4.58, 5.03, 40.8], [-3.09, 3.24, 39.56], [-7.18, 0.71, 39.57], [-0.41, 5.54, 39.42], [-4.47, 4.13, 39.4], [-1.79, 0.64, 39.26], [-5.81, 3.16, 39.24], [-4.36, 5.05, 38.01], [-0.3, 4.64, 38.02], [-5.68, 1.24, 37.81], [-1.6, 2.6, 37.83], [-2.39, 5.54, 36.78], [-6.48, 4.18, 36.77], [-3.72, 1.73, 36.59], [-7.77, 2.13, 36.58], [-6.28, 0.34, 35.34], [-2.25, 3.61, 35.36], [-3.6, 2.64, 35.2], [-7.66, 1.23, 35.18], [-4.98, 3.54, 35.04], [-0.88, 0.27, 35.03], [-7.54, 2.15, 33.8], [-3.49, 1.75, 33.8], [-0.75, 4.14, 33.6], [-4.78, 5.5, 33.61], [-5.58, 2.64, 32.57], [-1.55, 1.28, 32.56], [-6.9, 4.63, 32.38], [-2.84, 5.03, 32.37], [-1.35, 3.24, 31.13], [-5.44, 0.71, 31.15], [-6.79, 5.54, 30.99], [-2.73, 4.13, 30.97], [-0.05, 0.64, 30.83], [-4.07, 3.16, 30.81], [-2.64, 5.07, 29.6], [-6.67, 4.59, 29.63], [-4.07, 1.27, 29.29], [-8.07, 2.58, 29.33], [-0.69, 5.34, 28.4], [-4.76, 4.21, 28.37], [-2.04, 1.74, 28.11], [-6.16, 2.2, 28.04], [-4.77, 0.28, 26.79], [-0.74, 3.51, 26.59], [-2.07, 2.51, 26.65], [-6.13, 1.21, 26.7], [-3.45, 3.43, 26.54], [-7.49, 0.28, 26.66], [-6.08, 2.1, 25.3], [-2.03, 1.45, 25.39], [-0.36, 4.7, 24.82], [-3.74, 4.76, 24.84]], "relaxed_positions_A": [[-2.03, 1.3, 6.85], [-4.05, 0.12, 6.76], [-4.05, 2.89, 6.83], [-4.06, 4.57, 8.69], [-2.03, 0.05, 8.76], [-2.03, 2.91, 8.78], [-2.03, 1.25, 10.85], [-4.06, 5.79, 10.81], [-4.06, 2.9, 10.81], [-4.06, 4.54, 12.85], [-2.03, 0.0, 12.85], [-2.03, 2.9, 12.85], [-2.03, 1.25, 14.88], [-4.06, 0.0, 14.88], [-4.06, 2.9, 14.88], [-4.06, 4.54, 16.91], [-2.03, 0.0, 16.91], [-2.03, 2.9, 16.91], [-2.03, 1.26, 18.93], [-4.06, 5.8, 18.95], [-4.06, 2.9, 18.94], [-4.06, 4.55, 21.01], [-2.03, 0.03, 21.0], [-2.03, 2.92, 20.93], [-2.03, 1.33, 22.92], [-4.06, 0.03, 23.07], [-4.06, 2.79, 22.79], [-6.09, 1.3, 6.85], [-8.11, 0.12, 6.76], [-8.11, 2.89, 6.83], [-0.0, 4.57, 8.69], [-6.09, 0.05, 8.76], [-6.09, 2.91, 8.78], [-6.09, 1.25, 10.85], [-0.0, 5.79, 10.81], [-8.12, 2.9, 10.81], [0.0, 4.54, 12.85], [-6.09, 0.0, 12.85], [-6.09, 2.9, 12.85], [-6.09, 1.25, 14.88], [0.0, 0.0, 14.88], [0.0, 2.9, 14.88], [0.0, 4.54, 16.91], [-6.09, 0.0, 16.91], [-6.09, 2.9, 16.91], [-6.09, 1.26, 18.93], [0.0, 5.8, 18.95], [-8.11, 2.9, 18.94], [-8.11, 4.55, 21.01], [-6.09, 0.02, 21.0], [-6.09, 2.91, 20.95], [-6.09, 1.32, 22.96], [-0.0, 0.02, 23.06], [0.0, 2.79, 22.78], [-1.51, 2.57, 48.72], [-5.6, 1.24, 48.71], [-2.29, 4.51, 49.21], [-6.38, 5.09, 49.18], [-4.86, 3.17, 48.03], [-0.78, 0.64, 48.03], [-2.13, 5.47, 47.88], [-6.2, 4.14, 47.86], [-3.46, 0.66, 47.73], [-7.52, 3.16, 47.67], [-6.03, 5.02, 46.45], [-1.99, 4.6, 46.47], [-7.41, 1.22, 46.21], [-3.35, 2.59, 46.24], [-4.07, 5.51, 45.23], [-0.06, 4.18, 45.2], [-5.45, 1.7, 44.96], [-1.42, 2.16, 44.95], [-8.04, 0.33, 43.74], [-4.02, 3.6, 43.76], [-5.36, 2.64, 43.6], [-1.3, 1.23, 43.58], [-6.74, 3.53, 43.44], [-2.64, 0.26, 43.43], [-1.19, 2.14, 42.19], [-5.25, 1.74, 42.2], [-2.51, 4.13, 42.0], [-6.54, 5.49, 42.01], [-7.34, 2.63, 40.97], [-3.31, 1.27, 40.95], [-0.55, 4.62, 40.77], [-4.6, 5.03, 40.77], [-3.11, 3.23, 39.53], [-7.2, 0.7, 39.54], [-0.43, 5.54, 39.39], [-4.49, 4.13, 39.37], [-1.81, 0.64, 39.23], [-5.83, 3.16, 39.21], [-4.37, 5.04, 37.98], [-0.32, 4.64, 37.99], [-5.69, 1.23, 37.78], [-1.61, 2.59, 37.8], [-2.41, 5.53, 36.75], [-6.49, 4.17, 36.74], [-3.74, 1.72, 36.56], [-7.79, 2.13, 36.55], [-6.3, 0.33, 35.31], [-2.27, 3.6, 35.33], [-3.62, 2.64, 35.17], [-7.68, 1.23, 35.15], [-5.0, 3.53, 35.01], [-0.9, 0.26, 35.0], [-7.56, 2.14, 33.76], [-3.51, 1.74, 33.77], [-0.76, 4.13, 33.57], [-4.8, 5.49, 33.58], [-5.6, 2.63, 32.54], [-1.56, 1.27, 32.52], [-6.92, 4.62, 32.34], [-2.85, 5.03, 32.34], [-1.36, 3.23, 31.1], [-5.46, 0.7, 31.11], [-6.8, 5.54, 30.96], [-2.75, 4.13, 30.94], [-0.06, 0.64, 30.8], [-4.09, 3.16, 30.78], [-2.66, 5.07, 29.57], [-6.68, 4.59, 29.6], [-4.07, 1.27, 29.26], [-8.08, 2.57, 29.3], [-0.72, 5.34, 28.36], [-4.78, 4.22, 28.33], [-2.03, 1.75, 28.11], [-6.15, 2.19, 28.05], [-4.73, 0.3, 26.8], [-0.73, 3.5, 26.59], [-2.06, 2.5, 26.64], [-6.11, 1.21, 26.71], [-3.44, 3.42, 26.54], [-7.45, 0.25, 26.68], [-6.07, 2.09, 25.31], [-2.01, 1.43, 25.4], [-0.37, 4.71, 24.82], [-3.71, 4.76, 24.85]], "largest_force_eV_per_A": 0.077}, "notes_on_the_results": {"warnings": ["The joined cell has rearranged, moving an atom of Ag in Ag₂SeO₄ by 1.5 Å, and another search could end elsewhere."]}, "run_times": ["structure search with the learned potential PET-MAD and D3 (138 atoms): 291 s on 16 vCPUs (Intel Xeon).", "r²SCAN+rVV10 potentials and edges of a bulk crystal in our DFT code, 2 runs (6 to 14 atoms): 4 to 7 s each on 16 vCPUs (AMD EPYC).", "HSE06 band edges of a bulk crystal in our DFT code, 2 runs (6 to 14 atoms): 8 to 20 s each on 16 vCPUs (AMD EPYC).", "r²SCAN+rVV10 relaxation of a slab in our DFT code, 3 runs (54 to 138 atoms): 84 to 361 s each on 16 vCPUs (Intel Xeon).", "r²SCAN+rVV10 single point of a slab in our DFT code, 3 runs (54 to 138 atoms): 69 to 214 s each on 16 vCPUs (Intel Xeon)."]}